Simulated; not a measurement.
{"material": "Pnma LaYO₃(110) on F-43m AlP(110)", "family": "junctions of semiconductors and insulators", "design": {"substrate": "AlP", "film": "LaYO3", "fit": 1}, "method": "One abrupt interface between two stoichiometric slabs in vacuum, at 0 K, with the film strained to the substrate. Each crystal was relaxed beforehand in r²SCAN+rVV10 in VASP. The learned potential PET-MAD ranked its faces and endings, and with D3 chose the arrangement, and but for a ferromagnet set the film's thinning and inner displacements and each slab's far face, which DFT holds as they are. r²SCAN+rVV10 in our DFT code (PAW, 480 eV, dipole correction) relaxed up to 6 Å on each side of the interface, and the same atoms of each slab alone, for up to three pairs of endings. The values are those of the pair with the highest work of separation less what its two cuts cost in the potential. Band edges are those of the unstrained bulk crystals in HSE06, plus any spin–orbit shift from r²SCAN in VASP, lined up by the atoms' potentials in each slab's middle, and followed to the interface along any field there.", "check_against_measurements": {"summary": "The valence offsets were compared with published measurements on 103 pairs, whatever face was measured, and the conduction offsets on 40, many of them derived from measured gaps. They were 0.91 and 0.93 eV off (root mean square). Half of the valence offsets were within 0.38 eV, but 19 missed by over 1 eV, and the worst by 3.9 eV. Sorted afterwards, those with a face that is said to be made neutral by a partly filled plane, or with a warning of a field, did no better than predicting no change, and those with a gap of over 6 eV were about 1.2 eV off. The work and the dipole are unchecked. About a fifth of the library was added after this comparison: most of its magnets, ordered alloys and semimetals, every crystal of over 24 atoms, and those with Pr, Nd or a noble gas.", "properties": {"valence offset": {"bar": "missed, with a mean error in a change of 0.92 eV, against a bar of 0.35 and 1.76 for predicting no change", "least_change_taken_as_resolved": "0.95 eV"}, "conduction offset": {"bar": "missed, with a mean error in a change of 0.70 eV, against a bar of 0.35 and 1.42 for predicting no change", "least_change_taken_as_resolved": "0.95 eV"}}}, "known_limit": "An outer plane is only partly filled on LaYO₃(110) (which keeps O₂ of a plane of LaO₃). Such a face's bare levels may be far from a real surface's, and so may the line-up where the crystals hardly bond. The comparison with measurements didn't count these among its partly filled polar planes. Our DFT code often warns that a k-mesh, which is shifted off Γ, lacks the crystal's symmetry. For 107 bulk crystals with that warning, the HSE06 gaps were within 0.1 eV of VASP's. Its effect on the slabs is untested.", "warnings": ["Nothing tests whether the two crystals would react, or whether this interface could be grown. Other faces, endings or oxygen contents can give very different values."], "substrate": {"formula": "AlP", "space_group": "F-43m", "lattice_lengths_A": [5.464, 5.464, 5.464], "face": "(110)", "cells_in_the_ending": 1, "outer_planes_before_relaxing": "AlP, AlP at 1.9 Å", "hse06_gap_eV": 2.27, "spin_orbit_coupling_included": false, "bare_ionisation_energy_eV": 6.28, "bare_electron_affinity_eV": 4.02}, "film": {"formula": "LaYO3", "space_group": "Pnma", "lattice_lengths_A": [6.075, 8.487, 5.868], "face": "(110)", "cells_in_the_ending": 1, "outer_planes_before_relaxing": "La, O₂ at 0.4 Å, O at 0.9 Å, Y₂ at 1.5 Å", "hse06_gap_eV": 6.36, "spin_orbit_coupling_included": true, "bare_ionisation_energy_eV": 5.4, "bare_electron_affinity_eV": -0.96}, "fit": "2 cells of LaYO₃(110) on 6 of AlP(110), with [1-10] along [001], in 126.6 Å² and 280 atoms; the film is strained by +4.7% and −1.2% in the plane and −0.9% along its normal", "values": {"valence_offset_eV": -1.16, "conduction_offset_eV": 2.93, "work_of_separation_J_per_m2": 1.23, "shortest_distance_across_A": 1.75, "interface_dipole_eV": -2.04, "alignment": "straddling (type I), with the lower conduction edge in AlP and the higher valence edge in AlP"}, "standard_errors": {}, "definitions": {"valence_offset_eV": "The film's valence edge less the substrate's.", "conduction_offset_eV": "The film's conduction edge less the substrate's.", "work_of_separation_J_per_m2": "The energy to part the interface into two relaxed slabs, with the film still strained.", "shortest_distance_across_A": "The shortest distance between an atom of the substrate and one of the film.", "interface_dipole_eV": "How far joining raises the film's levels against the substrate's, from where a common vacuum level puts them."}, "search": ["the learned potential PET-MAD, with D3's dispersion, relaxed 32 placings, and has a work of separation of 1.26 J/m² for this one", "AlP ends, before relaxing and in one cell of its face, in AlP, AlP at 1.9 Å", "LaYO₃ ends, before relaxing and in one cell of its face, in La, O₂ at 0.4 Å, O at 0.9 Å, Y₂ at 1.5 Å"], "other_endings": [], "bonding": "shortest distance across 1.75 Å (O–Al, the film's atom first); contacts within 1.17 times their covalent radii and 0.7 Å of both atoms' shortest: O–Al 2.4 per nm² at 1.75–1.77 Å, Y–P 3.2 per nm² at 2.91–3.34 Å, La–P 2.4 per nm² at 2.94–3.26 Å, La–Al 0.8 per nm² at 3.61 Å", "structure": {"cell_A": [[0.0, 10.927, 0.0], [-11.59, 0.0, 0.0], [0.0, 0.0, 51.84]], "symbols": "Al P Al P Al P Al P Al P Al P Al P Al P Al P Al P Al P Al P Al P Al P Al P Al P Al P Al P Al P Al P Al P Al P Al P Al P Al P Al P Al P Al P Al P Al P Al P Al P Al P Al P Al P Al P Al P Al P Al P Al P Al P Al P Al P Al P Al P Al P Al P Al P Al P Al P Al P Al P Al P Al P Al P Al P Al P Al P Al P Al P La O O O Y Y O O La O O La O O Y Y O O La O O La O O Y Y O O La O O La O O Y Y O O La O O La O O Y Y O O La O O La O O Y Y O O La O O La O O Y Y O O La O O La O O Y Y O O O La La O O O Y Y O O La O O La O O Y Y O O La O O La O O Y Y O O La O O La O O Y Y O O La O O La O O Y Y O O La O O La O O Y Y O O La O O La O O Y Y O O La O O La O O Y Y O O O La", "substrate_atoms": 120, "positions_from_the_learned_potential_A": [[-5.8, 2.33, 7.18], [-7.73, 1.22, 6.57], [-7.73, 0.0, 8.59], [-5.8, 4.1, 8.69], [-5.79, 2.72, 10.63], [-7.73, 1.34, 10.59], [-7.73, 0.0, 12.53], [-5.8, 4.1, 12.53], [-5.8, 2.73, 14.46], [-7.73, 1.37, 14.46], [-7.73, 0.0, 16.4], [-5.8, 4.1, 16.4], [-5.8, 2.73, 18.33], [-7.73, 1.37, 18.33], [-7.72, 10.89, 20.27], [-5.82, 4.11, 20.28], [-5.88, 2.68, 22.17], [-7.72, 1.22, 22.27], [-7.81, 10.83, 24.36], [-5.84, 3.71, 24.26], [-5.8, 7.79, 7.18], [-7.73, 6.69, 6.57], [-7.73, 5.47, 8.59], [-5.8, 9.56, 8.69], [-5.79, 8.18, 10.63], [-7.73, 6.81, 10.59], [-7.73, 5.46, 12.53], [-5.8, 9.56, 12.53], [-5.8, 8.2, 14.46], [-7.73, 6.83, 14.46], [-7.73, 5.46, 16.4], [-5.8, 9.56, 16.4], [-5.8, 8.2, 18.33], [-7.73, 6.83, 18.33], [-7.72, 5.5, 20.25], [-5.79, 9.52, 20.28], [-5.77, 8.21, 22.26], [-7.73, 6.85, 22.27], [-7.63, 4.9, 23.56], [-5.71, 9.63, 24.15], [-1.94, 2.33, 7.18], [-3.87, 1.22, 6.57], [-3.86, 0.0, 8.59], [-1.93, 4.1, 8.69], [-1.93, 2.72, 10.63], [-3.86, 1.34, 10.59], [-3.86, 0.0, 12.53], [-1.93, 4.1, 12.53], [-1.93, 2.73, 14.46], [-3.86, 1.37, 14.46], [-3.86, 0.0, 16.4], [-1.93, 4.1, 16.4], [-1.93, 2.73, 18.33], [-3.86, 1.37, 18.33], [-3.85, 10.89, 20.19], [-1.94, 4.15, 20.26], [-1.94, 2.88, 22.24], [-3.85, 1.52, 21.99], [-3.86, 10.78, 23.5], [-1.99, 3.93, 24.32], [-1.94, 7.79, 7.18], [-3.87, 6.69, 6.57], [-3.86, 5.47, 8.59], [-1.93, 9.56, 8.69], [-1.93, 8.18, 10.63], [-3.86, 6.81, 10.59], [-3.86, 5.46, 12.53], [-1.93, 9.56, 12.53], [-1.93, 8.2, 14.46], [-3.86, 6.83, 14.46], [-3.86, 5.46, 16.4], [-1.93, 9.56, 16.4], [-1.93, 8.2, 18.33], [-3.86, 6.83, 18.33], [-3.88, 5.49, 20.29], [-1.93, 9.5, 20.26], [-1.88, 8.13, 22.2], [-3.87, 6.8, 22.32], [-4.03, 5.17, 24.1], [-1.88, 9.73, 23.95], [-9.66, 2.33, 7.18], [-0.0, 1.22, 6.57], [-0.0, 0.0, 8.59], [-9.66, 4.1, 8.69], [-9.66, 2.72, 10.63], [-11.59, 1.34, 10.59], [0.0, 0.0, 12.53], [-9.66, 4.1, 12.53], [-9.66, 2.73, 14.46], [0.0, 1.37, 14.46], [0.0, 0.0, 16.4], [-9.66, 4.1, 16.4], [-9.66, 2.73, 18.33], [0.0, 1.37, 18.33], [-0.02, 10.89, 20.18], [-9.63, 4.13, 20.24], [-9.54, 2.67, 22.08], [-0.01, 1.55, 21.95], [-11.57, 10.76, 23.39], [-9.6, 3.83, 24.08], [-9.66, 7.79, 7.18], [-0.0, 6.69, 6.57], [-0.0, 5.47, 8.59], [-9.66, 9.56, 8.69], [-9.66, 8.18, 10.63], [-11.59, 6.81, 10.59], [0.0, 5.46, 12.53], [-9.66, 9.56, 12.53], [-9.66, 8.2, 14.46], [0.0, 6.83, 14.46], [0.0, 5.46, 16.4], [-9.66, 9.56, 16.4], [-9.66, 8.2, 18.33], [0.0, 6.83, 18.33], [-11.58, 5.49, 20.31], [-9.67, 9.53, 20.26], [-9.74, 8.16, 22.18], [-11.59, 6.7, 22.37], [-11.56, 5.16, 24.33], [-9.79, 9.59, 24.06], [-6.38, 9.25, 45.27], [-7.32, 0.4, 44.97], [-10.05, 9.52, 44.84], [-11.45, 7.0, 44.56], [-9.45, 7.56, 43.87], [-6.42, 2.03, 43.88], [-7.61, 8.87, 43.36], [-8.59, 5.7, 43.0], [-9.06, 0.01, 43.14], [-11.29, 3.73, 42.79], [-8.13, 2.26, 42.7], [-0.57, 5.98, 42.59], [-11.37, 0.56, 42.54], [-10.38, 8.23, 42.09], [-6.4, 9.42, 41.5], [-9.34, 3.96, 41.72], [-8.13, 10.7, 40.98], [-7.11, 7.41, 40.62], [-6.51, 2.05, 40.57], [-10.4, 5.56, 40.45], [-7.59, 4.17, 40.24], [-9.39, 7.69, 40.06], [-10.03, 2.37, 40.06], [-11.07, 10.0, 39.73], [-9.28, 0.31, 39.13], [-6.39, 5.77, 39.13], [-7.5, 1.55, 38.54], [-8.55, 9.21, 38.21], [-9.17, 3.8, 38.17], [-11.09, 7.4, 37.99], [-8.19, 6.0, 37.83], [-0.48, 9.6, 37.65], [-11.45, 4.19, 37.62], [-10.4, 0.93, 37.28], [-6.39, 2.16, 36.69], [-9.28, 7.62, 36.69], [-8.17, 3.4, 36.09], [-7.13, 0.14, 35.76], [-6.5, 5.66, 35.72], [-10.38, 9.25, 35.54], [-7.49, 7.85, 35.38], [-9.4, 0.52, 35.2], [-10.02, 6.04, 35.16], [-11.07, 2.78, 34.83], [-9.28, 4.01, 34.24], [-6.39, 9.48, 34.24], [-7.5, 5.25, 33.64], [-8.55, 1.99, 33.31], [-9.17, 7.5, 33.27], [-11.09, 0.18, 33.1], [-8.19, 9.7, 32.93], [-0.48, 2.37, 32.76], [-11.45, 7.89, 32.72], [-10.4, 4.63, 32.39], [-6.39, 5.86, 31.79], [-9.28, 0.4, 31.79], [-8.11, 7.17, 31.17], [-7.15, 3.85, 30.83], [-6.51, 9.44, 30.82], [-10.49, 2.02, 30.74], [-7.51, 0.65, 30.5], [-9.44, 4.12, 30.33], [-10.0, 9.72, 30.29], [-10.94, 6.42, 30.0], [-9.29, 7.74, 29.39], [-6.44, 2.25, 29.21], [-7.6, 9.1, 28.75], [-8.65, 5.76, 27.92], [-9.16, 0.2, 28.3], [-11.07, 3.91, 28.34], [-8.48, 2.53, 28.27], [-0.57, 6.17, 27.98], [-11.39, 0.48, 27.92], [-10.33, 8.4, 27.5], [-6.38, 9.57, 27.01], [-9.48, 3.95, 26.98], [-7.96, 0.01, 26.1], [-7.16, 7.58, 26.21], [-10.94, 5.58, 25.94], [-9.27, 7.33, 25.83], [-0.59, 9.25, 45.27], [-1.52, 0.4, 44.97], [-4.26, 9.52, 44.84], [-5.66, 7.0, 44.56], [-3.66, 7.56, 43.87], [-0.62, 2.03, 43.88], [-1.81, 8.87, 43.36], [-2.8, 5.7, 43.0], [-3.27, 0.01, 43.14], [-5.49, 3.73, 42.79], [-2.34, 2.26, 42.7], [-6.36, 5.98, 42.59], [-5.58, 0.56, 42.54], [-4.58, 8.23, 42.09], [-0.6, 9.42, 41.5], [-3.54, 3.96, 41.72], [-2.33, 10.7, 40.98], [-1.31, 7.41, 40.62], [-0.71, 2.05, 40.57], [-4.61, 5.56, 40.45], [-1.79, 4.17, 40.24], [-3.59, 7.69, 40.06], [-4.24, 2.37, 40.06], [-5.27, 10.0, 39.73], [-3.49, 0.31, 39.13], [-0.59, 5.77, 39.13], [-1.71, 1.55, 38.54], [-2.75, 9.21, 38.21], [-3.38, 3.8, 38.17], [-5.29, 7.4, 37.99], [-2.39, 6.0, 37.83], [-6.27, 9.6, 37.65], [-5.65, 4.19, 37.62], [-4.6, 0.93, 37.28], [-0.59, 2.16, 36.69], [-3.49, 7.62, 36.69], [-2.38, 3.4, 36.09], [-1.33, 0.14, 35.76], [-0.71, 5.66, 35.72], [-4.59, 9.25, 35.54], [-1.69, 7.85, 35.38], [-3.61, 0.52, 35.2], [-4.23, 6.04, 35.16], [-5.27, 2.78, 34.83], [-3.49, 4.01, 34.24], [-0.59, 9.48, 34.24], [-1.71, 5.25, 33.64], [-2.75, 1.99, 33.31], [-3.38, 7.5, 33.27], [-5.29, 0.18, 33.1], [-2.39, 9.7, 32.93], [-6.27, 2.37, 32.76], [-5.65, 7.89, 32.72], [-4.6, 4.63, 32.39], [-0.59, 5.86, 31.79], [-3.49, 0.4, 31.79], [-2.39, 7.04, 31.24], [-1.33, 3.83, 30.86], [-0.68, 9.38, 30.86], [-4.69, 2.0, 30.68], [-1.7, 0.59, 30.48], [-3.6, 4.14, 30.32], [-4.19, 9.66, 30.34], [-5.25, 6.35, 29.92], [-3.52, 7.67, 29.45], [-0.6, 2.19, 29.23], [-1.49, 8.61, 28.87], [-2.82, 5.59, 28.35], [-3.46, 0.31, 28.5], [-5.24, 3.86, 28.13], [-2.58, 2.54, 28.28], [-6.15, 6.08, 27.74], [-5.68, 0.45, 28.09], [-4.78, 8.13, 27.66], [-0.66, 9.53, 27.0], [-3.46, 4.0, 26.97], [-2.78, 10.11, 26.73], [-1.33, 7.55, 26.26], [-4.25, 5.79, 25.75], [-3.42, 8.01, 25.76]], "relaxed_positions_A": [[-5.8, 2.33, 7.18], [-7.73, 1.22, 6.57], [-7.73, 0.0, 8.59], [-5.8, 4.1, 8.69], [-5.79, 2.72, 10.63], [-7.73, 1.34, 10.59], [-7.73, 0.0, 12.53], [-5.8, 4.1, 12.53], [-5.8, 2.73, 14.46], [-7.73, 1.37, 14.46], [-7.73, 0.0, 16.4], [-5.8, 4.1, 16.4], [-5.8, 2.73, 18.33], [-7.73, 1.37, 18.33], [-7.72, 10.89, 20.29], [-5.81, 4.11, 20.27], [-5.88, 2.67, 22.18], [-7.72, 1.21, 22.29], [-7.81, 10.84, 24.4], [-5.84, 3.69, 24.27], [-5.8, 7.79, 7.18], [-7.73, 6.69, 6.57], [-7.73, 5.47, 8.59], [-5.8, 9.56, 8.69], [-5.79, 8.18, 10.63], [-7.73, 6.81, 10.59], [-7.73, 5.46, 12.53], [-5.8, 9.56, 12.53], [-5.8, 8.2, 14.46], [-7.73, 6.83, 14.46], [-7.73, 5.46, 16.4], [-5.8, 9.56, 16.4], [-5.8, 8.2, 18.33], [-7.73, 6.83, 18.33], [-7.71, 5.5, 20.26], [-5.78, 9.52, 20.29], [-5.76, 8.22, 22.29], [-7.72, 6.84, 22.27], [-7.63, 4.94, 23.64], [-5.71, 9.65, 24.18], [-1.94, 2.33, 7.18], [-3.87, 1.22, 6.57], [-3.86, 0.0, 8.59], [-1.93, 4.1, 8.69], [-1.93, 2.72, 10.63], [-3.86, 1.34, 10.59], [-3.86, 0.0, 12.53], [-1.93, 4.1, 12.53], [-1.93, 2.73, 14.46], [-3.86, 1.37, 14.46], [-3.86, 0.0, 16.4], [-1.93, 4.1, 16.4], [-1.93, 2.73, 18.33], [-3.86, 1.37, 18.33], [-3.85, 10.89, 20.22], [-1.93, 4.15, 20.26], [-1.94, 2.88, 22.26], [-3.85, 1.52, 22.01], [-3.84, 10.82, 23.59], [-1.98, 3.92, 24.35], [-1.94, 7.79, 7.18], [-3.87, 6.69, 6.57], [-3.86, 5.47, 8.59], [-1.93, 9.56, 8.69], [-1.93, 8.18, 10.63], [-3.86, 6.81, 10.59], [-3.86, 5.46, 12.53], [-1.93, 9.56, 12.53], [-1.93, 8.2, 14.46], [-3.86, 6.83, 14.46], [-3.86, 5.46, 16.4], [-1.93, 9.56, 16.4], [-1.93, 8.2, 18.33], [-3.86, 6.83, 18.33], [-3.87, 5.49, 20.31], [-1.93, 9.5, 20.26], [-1.87, 8.12, 22.21], [-3.86, 6.79, 22.35], [-4.03, 5.16, 24.14], [-1.87, 9.71, 23.94], [-9.66, 2.33, 7.18], [-0.0, 1.22, 6.57], [-0.0, 0.0, 8.59], [-9.66, 4.1, 8.69], [-9.66, 2.72, 10.63], [-11.59, 1.34, 10.59], [0.0, 0.0, 12.53], [-9.66, 4.1, 12.53], [-9.66, 2.73, 14.46], [0.0, 1.37, 14.46], [0.0, 0.0, 16.4], [-9.66, 4.1, 16.4], [-9.66, 2.73, 18.33], [0.0, 1.37, 18.33], [-0.01, 10.89, 20.2], [-9.63, 4.12, 20.24], [-9.53, 2.67, 22.1], [0.0, 1.55, 21.97], [-11.56, 10.78, 23.44], [-9.59, 3.83, 24.12], [-9.66, 7.79, 7.18], [-0.0, 6.69, 6.57], [-0.0, 5.47, 8.59], [-9.66, 9.56, 8.69], [-9.66, 8.18, 10.63], [-11.59, 6.81, 10.59], [0.0, 5.46, 12.53], [-9.66, 9.56, 12.53], [-9.66, 8.2, 14.46], [0.0, 6.83, 14.46], [0.0, 5.46, 16.4], [-9.66, 9.56, 16.4], [-9.66, 8.2, 18.33], [0.0, 6.83, 18.33], [-11.58, 5.48, 20.32], [-9.67, 9.52, 20.26], [-9.73, 8.15, 22.19], [-11.58, 6.69, 22.39], [-11.55, 5.16, 24.37], [-9.77, 9.59, 24.05], [-6.4, 9.27, 45.33], [-7.33, 0.42, 45.03], [-10.07, 9.55, 44.9], [-11.47, 7.03, 44.62], [-9.47, 7.58, 43.93], [-6.43, 2.05, 43.94], [-7.62, 8.9, 43.42], [-8.61, 5.73, 43.05], [-9.08, 0.03, 43.2], [-11.3, 3.76, 42.85], [-8.15, 2.28, 42.75], [-0.58, 6.0, 42.65], [-11.39, 0.58, 42.6], [-10.39, 8.25, 42.15], [-6.41, 9.45, 41.56], [-9.35, 3.99, 41.78], [-8.14, 10.72, 41.04], [-7.12, 7.43, 40.68], [-6.52, 2.07, 40.63], [-10.41, 5.58, 40.51], [-7.6, 4.2, 40.3], [-9.4, 7.71, 40.12], [-10.05, 2.39, 40.12], [-11.08, 10.03, 39.79], [-9.3, 0.34, 39.19], [-6.4, 5.8, 39.19], [-7.52, 1.57, 38.6], [-8.56, 9.24, 38.27], [-9.18, 3.83, 38.23], [-11.1, 7.43, 38.05], [-8.2, 6.02, 37.89], [-0.49, 9.62, 37.71], [-11.46, 4.21, 37.67], [-10.41, 0.95, 37.34], [-6.4, 2.19, 36.75], [-9.3, 7.65, 36.75], [-8.18, 3.42, 36.15], [-7.14, 0.16, 35.82], [-6.51, 5.68, 35.78], [-10.39, 9.28, 35.6], [-7.5, 7.87, 35.44], [-9.41, 0.55, 35.26], [-10.03, 6.06, 35.22], [-11.08, 2.8, 34.89], [-9.3, 4.04, 34.3], [-6.4, 9.5, 34.3], [-7.52, 5.28, 33.7], [-8.56, 2.01, 33.37], [-9.18, 7.53, 33.33], [-11.1, 0.2, 33.16], [-8.2, 9.72, 32.99], [-0.49, 2.39, 32.82], [-11.46, 7.91, 32.78], [-10.41, 4.65, 32.45], [-6.4, 5.89, 31.85], [-9.3, 0.42, 31.85], [-8.12, 7.17, 31.23], [-7.16, 3.88, 30.87], [-6.51, 9.45, 30.88], [-10.49, 2.03, 30.76], [-7.54, 0.67, 30.54], [-9.46, 4.14, 30.38], [-10.01, 9.74, 30.36], [-10.96, 6.46, 30.06], [-9.3, 7.77, 29.47], [-6.45, 2.28, 29.26], [-7.6, 9.08, 28.79], [-8.66, 5.77, 27.97], [-9.17, 0.23, 28.39], [-11.1, 3.94, 28.38], [-8.49, 2.55, 28.32], [-0.57, 6.19, 28.04], [-11.4, 0.53, 27.97], [-10.36, 8.44, 27.59], [-6.39, 9.6, 27.06], [-9.5, 3.96, 27.02], [-7.98, -0.01, 26.14], [-7.15, 7.57, 26.24], [-10.93, 5.58, 25.97], [-9.29, 7.38, 25.92], [-0.6, 9.27, 45.33], [-1.54, 0.42, 45.03], [-4.27, 9.55, 44.9], [-5.67, 7.03, 44.62], [-3.67, 7.58, 43.93], [-0.63, 2.05, 43.94], [-1.83, 8.9, 43.42], [-2.81, 5.73, 43.05], [-3.28, 0.03, 43.2], [-5.51, 3.76, 42.85], [-2.35, 2.28, 42.75], [-6.37, 6.0, 42.65], [-5.59, 0.58, 42.6], [-4.59, 8.25, 42.15], [-0.62, 9.45, 41.56], [-3.55, 3.99, 41.78], [-2.35, 10.72, 41.04], [-1.33, 7.43, 40.68], [-0.73, 2.07, 40.63], [-4.62, 5.58, 40.51], [-1.81, 4.2, 40.3], [-3.61, 7.71, 40.12], [-4.25, 2.39, 40.12], [-5.29, 10.03, 39.79], [-3.5, 0.34, 39.19], [-0.61, 5.8, 39.19], [-1.72, 1.57, 38.6], [-2.76, 9.24, 38.27], [-3.39, 3.83, 38.23], [-5.3, 7.43, 38.05], [-2.4, 6.02, 37.89], [-6.28, 9.62, 37.71], [-5.67, 4.21, 37.67], [-4.62, 0.95, 37.34], [-0.61, 2.19, 36.75], [-3.5, 7.65, 36.75], [-2.39, 3.42, 36.15], [-1.34, 0.16, 35.82], [-0.72, 5.68, 35.78], [-4.6, 9.28, 35.6], [-1.71, 7.87, 35.44], [-3.62, 0.55, 35.26], [-4.24, 6.06, 35.22], [-5.29, 2.8, 34.89], [-3.5, 4.04, 34.3], [-0.61, 9.5, 34.3], [-1.72, 5.28, 33.7], [-2.76, 2.01, 33.37], [-3.39, 7.53, 33.33], [-5.3, 0.2, 33.16], [-2.4, 9.72, 32.99], [-6.28, 2.39, 32.82], [-5.67, 7.91, 32.78], [-4.62, 4.65, 32.45], [-0.61, 5.89, 31.85], [-3.5, 0.42, 31.85], [-2.39, 7.06, 31.28], [-1.34, 3.86, 30.91], [-0.7, 9.41, 30.93], [-4.7, 2.01, 30.72], [-1.71, 0.63, 30.55], [-3.61, 4.15, 30.38], [-4.2, 9.68, 30.41], [-5.27, 6.42, 29.99], [-3.53, 7.7, 29.51], [-0.62, 2.21, 29.28], [-1.55, 8.7, 28.91], [-2.83, 5.63, 28.39], [-3.47, 0.3, 28.55], [-5.26, 3.9, 28.19], [-2.62, 2.55, 28.34], [-6.18, 6.12, 27.82], [-5.7, 0.48, 28.14], [-4.78, 8.18, 27.71], [-0.68, 9.58, 27.06], [-3.48, 4.02, 27.03], [-2.79, 10.17, 26.72], [-1.31, 7.58, 26.31], [-4.26, 5.78, 25.78], [-3.42, 8.0, 25.81]], "largest_force_eV_per_A": 0.071}, "run_times": ["structure search with the learned potential PET-MAD and D3 (280 atoms): 884 s on 16 vCPUs (AMD EPYC).", "r²SCAN+rVV10 potentials and edges of a bulk crystal in our DFT code, 2 runs (2 to 20 atoms): 8 to 12 s each on 16 vCPUs (AMD EPYC).", "HSE06 band edges of a bulk crystal in our DFT code (2 atoms): 4 s on 16 vCPUs (AMD EPYC).", "HSE06 band edges of a bulk crystal in our DFT code (20 atoms): 29 s on 60 vCPUs (AMD EPYC).", "r²SCAN+rVV10 relaxation of a slab in our DFT code, 3 runs (120 to 280 atoms): 51 to 1,538 s each on 16 vCPUs (AMD EPYC).", "r²SCAN+rVV10 single point of a slab in our DFT code, 3 runs (120 to 280 atoms): 24 to 483 s each on 16 vCPUs (AMD EPYC, Intel Xeon)."]}